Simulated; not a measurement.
{"reaction": "Ru(C2H5)Cp(CO)2 + HCOOH → Ru(HCOO)Cp(CO)2 + C2H6", "what": "Protolysis in the gas: the HCOO of HCOOH takes the place of C2H5 on Ru, and that leaves with its H.", "abbreviations": {"Cp": "cyclopentadienyl, C5H5", "HCOO": "formate"}, "about": "One reaction of two uncharged molecules in the gas. The first is a precursor for atomic layer or chemical vapour deposition, a fragment of one or the product of its earlier exchanges, and the other a co-reactant, etchant, by-product or radical that it may meet. Such reactions run where doses overlap, and are only analogues of those on a surface. The reaction was listed by rule, so the same pair may react faster in another way, and its molecules may never have been made. Each is taken as a monomer, though some, such as BH3 and many of Al's, dimerise. Formulas show which atoms are joined, and no multiple bonds.", "method": {"program": "PySCF 2.15.1, in Gaussian basis sets with density fitting. Elements beyond Kr have scalar-relativistic core potentials, and lighter ones no relativity.", "search": "The learned potential OrbMol-v2 searched each molecule's shapes, conformers and spins. It sought the path from random guesses with the bonds half made, and by drawing the free molecules together, and followed each saddle down on both sides. Isomers of one complex are taken to interconvert freely.", "structures": "The lowest few forms of each molecule and the lowest path's saddles were relaxed in ωB97X-D3(BJ), in def2-TZVP with def2-SVP on C and H. So were that path's intermediates, and the reactants' complex and the deepest one where the potential binds them by over 34 kJ/mol, in one whole spin. That functional also gave the harmonic vibrations (by finite differences), the dipoles, the Mayer bond orders and the Hirshfeld charges, whose free atoms are spherical, spin-restricted Hartree–Fock ones.", "energies": "Single points on those structures in def2-TZVPD, with no counterpoise correction. ωB97M-V is the main method, and each molecule has the spin that is lowest in it. Open shells are unrestricted, and so is a singlet saddle, pair's complex or molecule with a partly filled d shell, where ωB97X-D3(BJ) finds that lower. Those states were tested for stability only in that functional, from which the others start. The d⁰ molecules of Cr, Ru and Os were tested too, unless a doubt says otherwise, but are taken as open shells only where all four functionals prefer that by 8 kJ/mol or more, since exact exchange favours it. Other singlet molecules are restricted and untested. r²SCAN has no exact exchange, and usually puts barriers too low. Spin–orbit coupling is left out, but for the levels of free O, OH and halogen atoms, which are from separate first-order PBE0 runs in our DFT code.", "thermal_terms": "Ideal gases at 1 bar, of rigid rotors with unscaled harmonic vibrations, each in one conformer. The entropy of modes under about 100 cm⁻¹ is damped by Grimme's formula. All the methods share these terms.", "rates": "Transition-state theory from the free reactants over each saddle, with Eckart's tunnelling. That is in series with their meeting, as hard spheres 5 Å across, and with the products' parting, by detailed balance with such a meeting (or for a single product, with its falling apart at kT/h). They're forward rates, in the limit of high pressure, with any complex in a steady state. An error of 10 kJ/mol changes one eightfold at 300 °C. The shared entropies' error can be tenfold too, and isn't in the spread."}, "known_errors": ["Against measurements on small molecules, ωB97M-V missed three of our five marks. Its reaction enthalpies are off by 7 kJ/mol on average (8%) in 27 cases with no transition metal, which passed, and by 20 (24%) in 14 with one, which missed. Its 16 rates of abstraction are off threefold on average, which passed. Its 12 other rates are off twentyfold, and their changes between like cases by 106%, which missed. The worst are its only two of transition metals: Ti(NMe2)4 with NH3 is ten million times too slow, for no known reason, and Fe(CO)4 with H2, which changes spin, 20,000 times too fast. Its 20 activation energies are off by 7 kJ/mol (42%), which missed. In that order CCSD(T), which lacks that Ti case, is off by 6%, 16%, elevenfold, eightfold and 21%. Four more cases have no calculated rate. Nearly all the rates are of silanes and germanes, and none is of Mo, W, Ru, Rh or Ir, nor of an exchange between centres, a silylation, an addition to an oxo or a transfer of O.", "In 47 random cases with a rate, most of them small, a separate search from other random starts gave one over ten times higher in 1 (2%), by 300,000 times, and over ten times lower in 2.", "DFT refines only the potential's lowest saddle for a stage, unless that fails. "], "molecules": {"Ru(C2H5)Cp(CO)2": {"spin": "singlet", "reacting_bonds": ["Ru–C 2.13 Å, order 0.91"], "charges_e": ["Ru +0.33"], "dipole_D": 2.94, "symmetry_number": 1}, "HCOOH": {"spin": "singlet", "reacting_bonds": ["H–O 0.97 Å, order 0.95"], "dipole_D": 1.52, "symmetry_number": 1}, "Ru(HCOO)Cp(CO)2": {"spin": "singlet", "reacting_bonds": ["Ru–O 2.06 Å, order 0.57; summed over that group's 2 donor atoms, 0.63"], "charges_e": ["Ru +0.38"], "dipole_D": 6.09, "symmetry_number": 1}, "C2H6": {"spin": "singlet", "reacting_bonds": ["H–C 1.10 Å, order 0.98"], "dipole_D": 0.0, "symmetry_number": 6}}, "reaction_enthalpy_at_298_K_kJ_mol": {"ωB97M-V": -56.5, "PW6B95-D3(BJ)": -57.0, "PBE0-D3(BJ)": -44.4, "r²SCAN-D4": -53.9, "range": "12.6 kJ/mol, 24% of their mean size", "signs": "agree"}, "of_which_zero_point_kJ_mol": -2.6, "reaction_entropy_at_298_K_J_mol_K": -20.4, "ωB97M-V_reaction_free_energy_at_1_bar_kJ_mol": {"100 °C": -48.8, "200 °C": -46.6, "300 °C": -44.4, "400 °C": -42.2}, "paths": [{"whole_spin": "singlet", "tries": 288, "path": "The lowest found. A lower one may exist.", "stages": [{"saddle_between": "the reactants' complex and an intermediate that of the reacting bonds has only the old Ru–C and the new H–C, by descents in DFT", "imaginary_mode_cm-1": "919i", "enthalpy_over_the_free_reactants_at_298_K_kJ_mol": {"ωB97M-V": 99.4, "PW6B95-D3(BJ)": 105.0, "PBE0-D3(BJ)": 100.2, "r²SCAN-D4": 97.1, "range": "7.9 kJ/mol, 8% of their mean size", "signs": "agree"}, "of_which_zero_point_kJ_mol": -10.4, "entropy_at_298_K_J_mol_K": -169.8, "parting": ["Ru–C 2.34 Å, order 0.54", "H–O 1.52 Å, order 0.26"], "forming": ["Ru–O 3.07 Å, order 0.04", "H–C 1.29 Å, order 0.44"], "other_bonds_between_the_two": ["Ru–H 1.95 Å, order 0.17"], "charge_on_the_first_reactants_atoms_e": 0.47, "structure_Å": "Ru 0.00 0.00 0.00; C 2.29 -0.08 -0.48; H 3.01 -0.66 0.12; H 2.02 -0.78 -1.28; C 2.92 1.20 -1.01; H 2.27 1.73 -1.72; H 3.13 1.89 -0.17; H 3.87 1.00 -1.52; C 0.14 -1.86 1.23; H 1.12 -2.19 1.58; C -0.67 -0.92 1.92; H -0.43 -0.48 2.88; C -1.81 -0.62 1.09; H -2.63 0.05 1.33; C -1.70 -1.40 -0.10; H -2.41 -1.41 -0.92; C -0.48 -2.16 -0.03; H -0.12 -2.87 -0.77; C -0.21 0.55 -1.79; O -0.40 0.84 -2.88; C 0.04 1.81 0.62; O 0.00 2.87 1.01; O 2.91 -1.43 2.46; C 2.76 -0.24 2.77; H 3.21 0.12 3.73; O 2.15 0.66 2.10; H 1.82 0.17 0.69"}, {"no_saddle_in_DFT": "The potential has one between an intermediate that of the reacting bonds has only the old Ru–C and the new H–C and the products' complex. DFT converged one from it, but its descents didn't reach those minima.", "electronic_energy_of_the_potentials_saddle_over_the_free_reactants_kJ_mol": {"ωB97M-V": 100.2, "PW6B95-D3(BJ)": 95.6, "PBE0-D3(BJ)": 114.5, "r²SCAN-D4": 107.2, "range": "18.9 kJ/mol, 18% of their mean size", "signs": "agree"}}]}], "rates": {"°C": [100, 200, 300, 400], "log10_rate_constant_cm3_per_molecule_and_s": {"ωB97M-V": [-29.0, -26.0, -24.1, -22.6], "PW6B95-D3(BJ)": [-29.8, -26.7, -24.6, -23.1], "PBE0-D3(BJ)": [-29.1, -26.1, -24.1, -22.7], "r²SCAN-D4": [-28.7, -25.8, -23.9, -22.5], "range": [1.1, 0.9, 0.7, 0.6]}, "ωB97M-V_log10_chance_per_collision": [-19.6, -16.6, -14.7, -13.3], "ωB97M-V_limited_at_300_°C_by": "a saddle", "ωB97M-V_tunnelling_factor_at_the_highest_saddle": [1.8, 1.4, 1.3, 1.2]}, "doubts": ["Some of these results are doubtful; see the notes after them."], "notes_on_the_results": {"doubts": ["A stage of the singlet path has no saddle in DFT, and its rate takes that stage to be no bottleneck."]}, "run_times": ["search over shapes, conformers and spins, with the learned potential OrbMol-v2, 4 runs (5 to 22 atoms): 12 to 222 s each on 4 vCPUs (AMD EPYC).", "ωB97X-D3(BJ) relaxations and vibrations, and single points in four functionals, in PySCF (22 atoms): 4,046 s on 8 vCPUs (AMD EPYC).", "ωB97X-D3(BJ) relaxations and vibrations, and single points in four functionals, in PySCF, 2 runs (5 to 8 atoms): 34 to 63 s each on 4 vCPUs (AMD EPYC).", "ωB97X-D3(BJ) relaxations and vibrations, and single points in four functionals, in PySCF (19 atoms): 3,481 s on 16 vCPUs (AMD EPYC).", "search for a reaction's path, with the learned potential OrbMol-v2, 3 runs (27 atoms): 1,634 to 1,813 s each on 16 vCPUs (AMD EPYC).", "ωB97X-D3(BJ) saddle search and vibrations, and single points in four functionals, in PySCF, 2 runs (27 atoms): 8,773 to 16,438 s each on 16 vCPUs (AMD EPYC, Intel Xeon).", "ωB97X-D3(BJ) relaxation of a complex, in PySCF (27 atoms): 3,217 s on 16 vCPUs (AMD EPYC)."]}